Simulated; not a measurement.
{"series": "Ordered monolayers: R–SO₃H → RSO₃* + H*; bare hexagonal La₂O₃(0001); 3.74 molecules per nm²", "what_changes": "the tail", "about": "These values are gathered from the members' own records, and the series may have further members that aren't given here. A pair of members is compared in the methods that have both. The methods disagree on it if two put it in opposite orders, each by more than any stated margin, and it's otherwise too close to tell if one is within that margin. Signs are counted likewise. A percentage is null where the mean size is within the margin. Agreement between methods doesn't show that they're right.", "quantities": [{"quantity": "the energy of the equation, per molecule, in eV", "methods_and_checks": ["Plane-wave PAW DFT in VASP 6.6.1, at 0 K with no vibrations. rev-vdW-DF2 relaxed the structures, and r²SCAN+rVV10, optB88-vdW and BEEF-vdW are single points on those. These calculations missed our marks against measured monolayers, as their changes of work function are off by 69 to 87%, mostly too negative, and their energies are unchecked. A second, harder search of 55 random layers found a packing over 0.1 eV lower for 3 of them, by up to 0.3 eV (16%). It moved their changes of work function, which depend strongly on the packing, by about 0.14 eV (12%) on average, and by up to 1.6 eV."], "members": [{"member": "R = butyl", "note": "One of the face's O has moved by 2.4 Å under the layer, and the values include that change of the face.", "rev-vdW-DF2": -3.0, "r²SCAN+rVV10": -3.28, "optB88-vdW": -3.27, "BEEF-vdW": -2.75}, {"member": "R = phenyl", "note": "One of the face's O has moved by 1.1 Å under the layer, and the values include that change of the face.", "rev-vdW-DF2": -2.84, "r²SCAN+rVV10": -3.15, "optB88-vdW": -3.12, "BEEF-vdW": -2.44}, {"member": "R = octyl", "note": "One of the face's O has moved by 2.4 Å under the layer, and the values include that change of the face.", "rev-vdW-DF2": -3.36, "r²SCAN+rVV10": -3.63, "optB88-vdW": -3.77, "BEEF-vdW": -3.05}, {"member": "R = 1H,1H,2H,2H-perfluorodecyl", "note": "One of the face's O has moved by 1.1 Å under the layer, and the values include that change of the face.", "rev-vdW-DF2": -3.23, "r²SCAN+rVV10": -3.72, "optB88-vdW": -3.89, "BEEF-vdW": -3.13}, {"member": "R = dodecyl", "note": "One of the face's O has moved by 2.4 Å under the layer, and the values include that change of the face.", "rev-vdW-DF2": -3.71, "r²SCAN+rVV10": -3.98, "optB88-vdW": -4.26, "BEEF-vdW": -3.34}, {"member": "R = octadecyl", "note": "One of the face's O has moved by 2.4 Å under the layer, and the values include that change of the face.", "rev-vdW-DF2": -4.24, "r²SCAN+rVV10": -4.49, "optB88-vdW": -4.99, "BEEF-vdW": -3.78}], "agreement": {"margin": 0.1, "all methods": {"on_each_member's_sign": {"agree": 6, "disagree": 0}, "on_each_pair's_order": {"agree": 14, "disagree": 1}}, "r²SCAN+rVV10 against rev-vdW-DF2": {"on_each_member's_sign": {"agree": 6, "disagree": 0}, "on_each_pair's_order": {"agree": 14, "disagree": 0, "too_close_to_tell": 1}, "mean_difference": -0.312, "mean_absolute_difference_as_percent_of_the_mean_size": 9.2, "mean_absolute_difference_in_changes_between_members_as_percent_of_their_mean_size": 14.4}, "optB88-vdW against rev-vdW-DF2": {"on_each_member's_sign": {"agree": 6, "disagree": 0}, "on_each_pair's_order": {"agree": 14, "disagree": 1}, "mean_difference": -0.487, "mean_absolute_difference_as_percent_of_the_mean_size": 14.3, "mean_absolute_difference_in_changes_between_members_as_percent_of_their_mean_size": 39.7}, "BEEF-vdW against rev-vdW-DF2": {"on_each_member's_sign": {"agree": 6, "disagree": 0}, "on_each_pair's_order": {"agree": 14, "disagree": 0, "too_close_to_tell": 1}, "mean_difference": 0.315, "mean_absolute_difference_as_percent_of_the_mean_size": 9.3, "mean_absolute_difference_in_changes_between_members_as_percent_of_their_mean_size": 24.9}}}, {"quantity": "the change of work function, in eV", "methods_and_checks": ["Plane-wave PAW DFT in VASP 6.6.1, at 0 K with no vibrations. rev-vdW-DF2 relaxed the structures, and r²SCAN+rVV10, optB88-vdW and BEEF-vdW are single points on those. These calculations missed our marks against measured monolayers, as their changes of work function are off by 69 to 87%, mostly too negative, and their energies are unchecked. A second, harder search of 55 random layers found a packing over 0.1 eV lower for 3 of them, by up to 0.3 eV (16%). It moved their changes of work function, which depend strongly on the packing, by about 0.14 eV (12%) on average, and by up to 1.6 eV."], "members": [{"member": "R = butyl", "note": "One of the face's O has moved by 2.4 Å under the layer, and the values include that change of the face.", "rev-vdW-DF2": -1.23, "r²SCAN+rVV10": -1.19, "optB88-vdW": -1.23, "BEEF-vdW": -1.1}, {"member": "R = phenyl", "note": "One of the face's O has moved by 1.1 Å under the layer, and the values include that change of the face.", "rev-vdW-DF2": -1.03, "r²SCAN+rVV10": -0.97, "optB88-vdW": -1.03, "BEEF-vdW": -0.9}, {"member": "R = octyl", "note": "One of the face's O has moved by 2.4 Å under the layer, and the values include that change of the face.", "rev-vdW-DF2": -1.13, "r²SCAN+rVV10": -1.09, "optB88-vdW": -1.13, "BEEF-vdW": -1.01}, {"member": "R = 1H,1H,2H,2H-perfluorodecyl", "note": "One of the face's O has moved by 1.1 Å under the layer, and the values include that change of the face.", "rev-vdW-DF2": 1.12, "r²SCAN+rVV10": 1.22, "optB88-vdW": 1.14, "BEEF-vdW": 1.28}, {"member": "R = dodecyl", "note": "One of the face's O has moved by 2.4 Å under the layer, and the values include that change of the face.", "rev-vdW-DF2": -1.12, "r²SCAN+rVV10": -1.08, "optB88-vdW": -1.13, "BEEF-vdW": -1.0}, {"member": "R = octadecyl", "note": "One of the face's O has moved by 2.4 Å under the layer, and the values include that change of the face.", "rev-vdW-DF2": -1.14, "r²SCAN+rVV10": -1.1, "optB88-vdW": -1.14, "BEEF-vdW": -1.01}], "agreement": {"margin": 0.3, "all methods": {"on_each_member's_sign": {"agree": 6, "disagree": 0}, "on_each_pair's_order": {"agree": 5, "disagree": 0, "too_close_to_tell": 10}}, "r²SCAN+rVV10 against rev-vdW-DF2": {"on_each_member's_sign": {"agree": 6, "disagree": 0}, "on_each_pair's_order": {"agree": 5, "disagree": 0, "too_close_to_tell": 10}, "mean_difference": 0.0533, "mean_absolute_difference_as_percent_of_the_mean_size": 4.7, "mean_absolute_difference_in_changes_between_members_as_percent_of_their_mean_size": 3.0}, "optB88-vdW against rev-vdW-DF2": {"on_each_member's_sign": {"agree": 6, "disagree": 0}, "on_each_pair's_order": {"agree": 5, "disagree": 0, "too_close_to_tell": 10}, "mean_difference": 0.00167, "mean_absolute_difference_as_percent_of_the_mean_size": 0.4, "mean_absolute_difference_in_changes_between_members_as_percent_of_their_mean_size": 1.2}, "BEEF-vdW against rev-vdW-DF2": {"on_each_member's_sign": {"agree": 6, "disagree": 0}, "on_each_pair's_order": {"agree": 5, "disagree": 0, "too_close_to_tell": 10}, "mean_difference": 0.132, "mean_absolute_difference_as_percent_of_the_mean_size": 11.7, "mean_absolute_difference_in_changes_between_members_as_percent_of_their_mean_size": 1.9}}}]}